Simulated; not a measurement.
{"formula": "Sr2La3Sn4", "space_group": "P2_1/c", "property": "Bader charges", "method": {"name": "r²SCAN, with Bader's analysis of the density", "program": "our DFT code", "known_error": "In our tests on over 100 crystals, our DFT code's and VASP's mean charges of an element differed by 0.01 e in the median, and by about 0.3 e at most, in perchlorates, where our DFT code's match a calculation with all the electrons."}, "notes": ["A Bader charge is not an oxidation state: in a salt it's usually smaller, and in an alloy it also counts how the atoms share the space.", "Our own script averages the atoms' charges, and gives any maximum of the density on a bond between two like atoms of a non-metal or metalloid to those atoms.", "Electrons between the atoms, as in an electride, count as an atom's unless the density has a maximum there.", "The values leave out spin–orbit coupling.", "The remaining notes are on the crystal's structure and ground state.", "r²SCAN can give a metal moments that are too large, or that the real one lacks, and can choose the wrong order."], "caution": "The crystal's structure or ground state is in some doubt; see the notes after the results.", "structure": {"cell": {"a": 8.724, "b": 8.854, "c": 8.475, "beta": 106.5}, "sites": [["Sr", "4e", 0.3038, 0.1822, 0.4241], ["La", "2a", 0, 0, 0], ["La", "4e", 0.2561, 0.6723, 0.2473], ["Sn", "4e", -0.0007, 0.1213, 0.6263], ["Sn", "4e", 0.4155, 0.5348, 0.6291]], "relaxed_in": "r²SCAN", "starting_structure": "a guess, made by putting other elements into another crystal's structure, and relaxing or resizing it with learned potentials"}, "values": {"mean_charges_e": {"Sr": 1.36, "La": 1.32, "Sn": -1.67}, "mean_basin_volumes_Å3": {"Sr": 23.3, "La": 26.9, "Sn": 46.6}}, "ground_state": {"method": "r²SCAN", "program": "our DFT code", "energy_above_hull_meV_per_atom": 0, "magnetic_order": "ferromagnetic", "kind_of_order_is_decided_in_this_method": false}, "notes_on_the_results": {"notes": ["The remaining notes are on the crystal's structure and ground state.", "The magnetic order is undecided, since the lowest states are too close to rank with confidence."]}, "run_times": {"this_property": ["Our DFT code, r²SCAN single point with Bader charges (18 atoms, 144 k-points, spin-polarised): 2.5 min on 16 vCPUs (AMD EPYC)."]}}